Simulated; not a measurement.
{"material": "P2/c InNbO₄(110) on F-43m SiC(110)", "family": "junctions of semiconductors and insulators", "design": {"substrate": "SiC", "film": "InNbO4", "fit": 1}, "method": "One abrupt interface between two stoichiometric slabs in vacuum, at 0 K, with the film strained to the substrate. Indices are on the axes of each space group's standard setting. Each crystal was relaxed beforehand in r²SCAN+rVV10 in VASP. The learned potential PET-MAD ranked its faces and endings, and with D3 chose the arrangement, and but for magnetic metals and some other magnets set the film's thinning and inner displacements and each slab's far face, which DFT holds as they are. r²SCAN+rVV10 in our DFT code (PAW, 480 eV, dipole correction) relaxed up to 6 Å on each side of the interface, and the same atoms of each slab alone, for up to three pairs of endings. The values are those of the pair with the highest work of separation less the cost of its two cuts, which is the potential's less what the bare slabs gain in DFT. Band edges are those of the unstrained bulk crystals in HSE06, plus any spin–orbit shift from r²SCAN in VASP, lined up by the atoms' potentials in each slab's middle, and followed to the interface along any field there.", "check_against_measurements": {"summary": "The valence offsets were compared with published measurements on 103 pairs, whatever face was measured, and the conduction offsets on 40, many of them derived from measured gaps. They were 0.91 and 0.93 eV off (root mean square). Half of the valence offsets were within 0.38 eV, but 19 missed by over 1 eV, and the worst by 3.9 eV. Sorted afterwards, those with a face that is said to be made neutral by a partly filled plane, or with a warning of a field, did no better than predicting no change, and those with a gap of over 6 eV were about 1.2 eV off. The work and the dipole are unchecked. About a fifth of the library was added after this comparison: most of its magnets, ordered alloys and semimetals, every crystal of over 24 atoms, and those with Pr, Nd or a noble gas.", "properties": {"valence offset": {"bar": "missed, with a mean error in a change of 0.92 eV, against a bar of 0.35 and 1.76 for predicting no change", "least_change_taken_as_resolved": "0.95 eV"}, "conduction offset": {"bar": "missed, with a mean error in a change of 0.70 eV, against a bar of 0.35 and 1.42 for predicting no change", "least_change_taken_as_resolved": "0.95 eV"}}}, "known_limit": "Our DFT code often warns that a k-mesh, which is shifted off Γ, lacks the crystal's symmetry. For 107 bulk crystals with that warning, the HSE06 gaps were within 0.1 eV of VASP's. Its effect on the slabs is untested.", "warnings": ["Nothing tests how far the two crystals would react in time, or whether this interface could be grown. Other faces, endings or oxygen contents can give very different values."], "caution": "Some of these results are doubtful; see the notes after them.", "substrate": {"formula": "SiC", "space_group": "F-43m", "lattice_lengths_A": [4.35, 4.35, 4.35], "face": "(110)", "cells_in_the_ending": 1, "outer_planes_before_relaxing": "SiC, SiC at 1.5 Å", "on_the_relaxed_bare_face": "each element's outermost atom lies at a depth of 0.0 Å for C and 0.2 Å for Si", "hse06_gap_eV": 2.22, "r2scan_rvv10_gap_without_spin_orbit_coupling_eV": 1.68, "spin_orbit_coupling_included": false, "bare_ionisation_energy_eV": 6.72, "bare_electron_affinity_eV": 4.49}, "film": {"formula": "InNbO4", "space_group": "P2/c", "lattice_lengths_A": [4.849, 5.783, 5.146], "face": "(110)", "cells_in_the_ending": 1, "outer_planes_before_relaxing": "InNbO₂, O₂ at 0.8 Å, O₂ at 2.0 Å, InNbO₂ at 2.7 Å", "on_the_relaxed_bare_face": "each element's outermost atom lies at a depth of 0.0 Å for O, 0.6 Å for In and 0.7 Å for Nb", "note": "The lattice lengths are the unstrained crystal's, and the bare levels the strained film's.", "hse06_gap_eV": 4.87, "r2scan_rvv10_gap_without_spin_orbit_coupling_eV": 3.82, "spin_orbit_coupling_included": true, "bare_ionisation_energy_eV": 8.12, "bare_electron_affinity_eV": 3.26}, "fit": "1 cell of InNbO₄(110) on 3 of SiC(110), with [001] along [1-1-2], in 40.1 Å² and 132 atoms; the film is strained by +3.6% and −0.2% in the plane and −1.5% along its normal", "values": {"valence_offset_eV": -2.28, "conduction_offset_eV": 0.36, "work_of_separation_J_per_m2": 2.43, "shortest_distance_across_A": 1.68, "interface_dipole_eV": -0.88, "alignment": "straddling (type I), with the lower conduction edge in SiC and the higher valence edge in SiC"}, "standard_errors": {}, "definitions": {"valence_offset_eV": "The film's valence edge less the substrate's.", "conduction_offset_eV": "The film's conduction edge less the substrate's.", "work_of_separation_J_per_m2": "The energy to part the interface into two relaxed slabs, with the film still strained.", "shortest_distance_across_A": "The shortest distance between an atom of the substrate and one of the film.", "interface_dipole_eV": "How far joining raises the film's levels against the substrate's, from where a common vacuum level puts them."}, "search": ["the learned potential PET-MAD, with D3's dispersion, relaxed 32 placings, and has a work of separation of 2.42 J/m² for this one", "SiC ends, before relaxing and in one cell of its face, in SiC, SiC at 1.5 Å", "InNbO₄ ends, before relaxing and in one cell of its face, in InNbO₂, O₂ at 0.8 Å, O₂ at 2.0 Å, InNbO₂ at 2.7 Å"], "other_endings": [], "bonding": "shortest distance across 1.68 Å (O–Si, the film's atom first); contacts within 1.17 times their covalent radii and 0.7 Å of both atoms' shortest: O–Si 5.0 per nm² at 1.68–1.74 Å, In–C 2.5 per nm² at 2.20 Å, Nb–C 2.5 per nm² at 2.47 Å", "structure": {"cell_A": [[3.076, 4.35, 0.0], [-6.152, 4.35, 0.0], [0.0, 0.0, 50.4]], "symbols": "Si C Si C Si C Si C Si C Si C Si C Si C Si C Si C Si C Si C Si C Si C Si C Si C Si C Si C Si C Si C Si C Si C Si C Si C Si C Si C Si C Si C Si C Si C Si C Si C Si C Si C Si C Si C O O Nb In O O O O In Nb O O O O Nb In O O O O In Nb O O O O Nb In O O O O In Nb O O O O Nb In O O O O In Nb O O O O Nb In O O O O In Nb O O", "substrate_atoms": 72, "positions_from_the_learned_potential_A": [[-1.54, 6.3, 7.16], [-3.08, 5.48, 6.93], [-3.08, 4.35, 8.4], [-4.62, 3.29, 8.43], [-1.54, 6.52, 10.0], [-3.08, 5.43, 9.98], [-3.08, 4.35, 11.52], [-4.62, 3.27, 11.52], [-1.54, 6.53, 13.06], [-3.08, 5.44, 13.06], [-3.08, 4.35, 14.6], [-1.54, 7.61, 14.6], [-1.54, 6.53, 16.13], [-3.08, 5.44, 16.13], [-3.08, 4.35, 17.67], [-1.54, 7.61, 17.67], [-1.54, 6.53, 19.22], [-3.07, 5.44, 19.2], [-3.08, 4.36, 20.74], [-4.61, 3.27, 20.75], [-1.55, 6.58, 22.36], [-3.05, 5.46, 22.28], [-3.07, 4.31, 23.73], [-4.61, 3.37, 23.79], [-4.62, 6.3, 7.16], [-0.0, 1.13, 6.93], [-0.0, 0.0, 8.4], [1.54, 3.29, 8.43], [-4.62, 6.52, 10.0], [-0.0, 1.08, 9.98], [-0.0, 0.0, 11.52], [1.54, 3.27, 11.52], [-4.61, 6.53, 13.06], [0.0, 1.09, 13.06], [-6.15, 4.35, 14.6], [1.54, 3.26, 14.6], [1.54, 2.18, 16.13], [0.0, 1.09, 16.13], [-6.15, 4.35, 17.67], [1.54, 3.26, 17.67], [-4.61, 6.52, 19.2], [-0.0, 1.09, 19.2], [-3.08, 8.69, 20.74], [1.54, 3.25, 20.72], [-4.62, 6.5, 22.29], [-0.01, 1.09, 22.28], [-3.11, 8.59, 23.75], [1.54, 3.28, 23.72], [-1.54, 1.95, 7.16], [-0.0, 5.48, 6.93], [-0.0, 4.35, 8.4], [-1.54, 3.29, 8.43], [-1.54, 2.17, 10.0], [-0.0, 5.43, 9.98], [-0.0, 4.35, 11.52], [-1.54, 3.27, 11.52], [-1.54, 2.18, 13.06], [0.0, 5.44, 13.06], [0.0, 4.35, 14.6], [-1.54, 3.26, 14.6], [-1.54, 2.18, 16.13], [0.0, 5.44, 16.13], [0.0, 4.35, 17.67], [-1.54, 3.26, 17.67], [-1.53, 2.17, 19.21], [-0.0, 5.44, 19.2], [0.0, 4.34, 20.71], [-1.54, 3.26, 20.76], [-1.54, 2.14, 22.29], [-0.02, 5.47, 22.28], [0.04, 4.11, 23.51], [-1.54, 3.26, 23.82], [-3.28, 6.44, 43.41], [-0.14, 4.81, 43.47], [-1.58, 5.84, 42.76], [1.3, 3.38, 42.82], [-3.96, 3.1, 42.33], [-0.26, 2.18, 42.21], [-1.88, 4.91, 41.16], [2.21, 4.09, 41.07], [-3.65, 3.88, 40.44], [-0.61, 1.67, 40.49], [-2.46, 2.01, 40.26], [-4.61, 5.74, 40.25], [0.07, 3.26, 39.48], [-2.08, 7.01, 39.44], [-3.93, 7.31, 39.25], [-0.83, 5.15, 39.2], [-0.66, 0.52, 38.68], [-2.68, 4.21, 38.52], [-4.27, 6.63, 37.52], [-0.17, 5.93, 37.37], [0.01, 1.34, 36.85], [-3.08, 3.52, 36.81], [-4.92, 3.85, 36.63], [-0.92, 3.22, 36.6], [-2.4, 5.08, 35.8], [1.61, 4.45, 35.76], [-0.24, 4.78, 35.59], [-3.33, 6.96, 35.55], [-3.15, 2.37, 35.03], [0.95, 1.67, 34.88], [-0.63, 4.12, 33.86], [-2.68, 7.77, 33.71], [-2.5, 3.18, 33.19], [0.56, 1.0, 33.15], [-1.28, 1.34, 32.97], [-3.43, 5.06, 32.94], [1.24, 2.57, 32.14], [-0.9, 6.29, 32.1], [-2.75, 6.62, 31.93], [0.32, 4.45, 31.89], [-5.66, 4.2, 31.37], [-1.56, 3.51, 31.22], [-3.16, 5.96, 30.2], [1.01, 5.24, 30.02], [-5.01, 5.0, 29.57], [-1.9, 2.82, 29.5], [-3.74, 3.15, 29.36], [0.28, 2.57, 29.3], [-1.25, 4.38, 28.47], [-3.28, 8.18, 28.24], [0.95, 4.09, 28.22], [-2.17, 6.24, 28.33], [-1.88, 1.68, 27.65], [-4.06, 5.38, 27.63], [0.43, 3.49, 26.58], [-1.24, 6.98, 26.62], [-1.23, 2.44, 25.84], [-4.55, 4.35, 26.13], [-0.03, 0.7, 25.27], [-3.02, 5.04, 25.24]], "relaxed_positions_A": [[-1.54, 6.3, 7.16], [-3.08, 5.48, 6.93], [-3.08, 4.35, 8.4], [-4.62, 3.29, 8.43], [-1.54, 6.52, 10.0], [-3.08, 5.43, 9.98], [-3.08, 4.35, 11.52], [-4.62, 3.27, 11.52], [-1.54, 6.53, 13.06], [-3.08, 5.44, 13.06], [-3.08, 4.35, 14.6], [-1.54, 7.61, 14.6], [-1.54, 6.53, 16.13], [-3.08, 5.44, 16.13], [-3.08, 4.35, 17.67], [-1.54, 7.61, 17.67], [-1.54, 6.54, 19.22], [-3.07, 5.44, 19.21], [-3.07, 4.36, 20.75], [-4.6, 3.27, 20.76], [-1.54, 6.58, 22.37], [-3.04, 5.47, 22.29], [-3.05, 4.31, 23.74], [-4.6, 3.37, 23.82], [-4.62, 6.3, 7.16], [-0.0, 1.13, 6.93], [-0.0, 0.0, 8.4], [1.54, 3.29, 8.43], [-4.62, 6.52, 10.0], [-0.0, 1.08, 9.98], [-0.0, 0.0, 11.52], [1.54, 3.27, 11.52], [-4.61, 6.53, 13.06], [0.0, 1.09, 13.06], [-6.15, 4.35, 14.6], [1.54, 3.26, 14.6], [1.54, 2.18, 16.13], [0.0, 1.09, 16.13], [-6.15, 4.35, 17.67], [1.54, 3.26, 17.67], [-4.61, 6.52, 19.2], [0.0, 1.09, 19.21], [-3.07, 8.69, 20.74], [1.54, 3.24, 20.74], [-4.62, 6.5, 22.31], [-0.01, 1.08, 22.28], [-3.12, 8.6, 23.74], [1.53, 3.25, 23.76], [-1.54, 1.95, 7.16], [-0.0, 5.48, 6.93], [-0.0, 4.35, 8.4], [-1.54, 3.29, 8.43], [-1.54, 2.17, 10.0], [-0.0, 5.43, 9.98], [-0.0, 4.35, 11.52], [-1.54, 3.27, 11.52], [-1.54, 2.18, 13.06], [0.0, 5.44, 13.06], [0.0, 4.35, 14.6], [-1.54, 3.26, 14.6], [-1.54, 2.18, 16.13], [0.0, 5.44, 16.13], [0.0, 4.35, 17.67], [-1.54, 3.26, 17.67], [-1.53, 2.17, 19.21], [0.0, 5.44, 19.21], [0.01, 4.33, 20.73], [-1.54, 3.26, 20.76], [-1.53, 2.14, 22.28], [-0.02, 5.47, 22.31], [0.05, 4.12, 23.54], [-1.53, 3.25, 23.81], [-3.37, 6.43, 43.44], [-0.23, 4.8, 43.5], [-1.66, 5.83, 42.79], [1.21, 3.37, 42.85], [-4.05, 3.09, 42.36], [-0.34, 2.17, 42.24], [-1.96, 4.9, 41.19], [2.13, 4.08, 41.1], [-3.73, 3.87, 40.46], [-0.7, 1.66, 40.52], [-2.55, 2.0, 40.29], [-4.7, 5.73, 40.27], [-0.02, 3.25, 39.51], [-2.17, 7.0, 39.47], [-4.02, 7.3, 39.28], [-0.92, 5.14, 39.23], [-0.75, 0.51, 38.71], [-2.77, 4.2, 38.55], [-4.36, 6.62, 37.55], [-0.25, 5.92, 37.4], [-0.08, 1.33, 36.88], [-3.17, 3.51, 36.84], [-5.01, 3.84, 36.66], [-1.01, 3.21, 36.63], [-2.49, 5.07, 35.83], [1.52, 4.44, 35.79], [-0.32, 4.77, 35.61], [-3.41, 6.95, 35.58], [-3.24, 2.36, 35.06], [0.87, 1.66, 34.9], [-0.71, 4.11, 33.89], [-2.76, 7.76, 33.74], [-2.59, 3.17, 33.22], [0.48, 0.99, 33.18], [-1.37, 1.33, 33.0], [-3.52, 5.05, 32.97], [1.16, 2.56, 32.17], [-0.99, 6.28, 32.13], [-2.83, 6.61, 31.95], [0.23, 4.44, 31.92], [-5.75, 4.19, 31.4], [-1.64, 3.5, 31.24], [-3.24, 5.94, 30.24], [0.92, 5.24, 30.06], [-5.1, 4.99, 29.57], [-1.99, 2.82, 29.52], [-3.83, 3.14, 29.39], [0.2, 2.57, 29.34], [-1.33, 4.38, 28.51], [-3.4, 8.15, 28.33], [0.84, 4.09, 28.25], [-2.28, 6.24, 28.34], [-1.95, 1.68, 27.67], [-4.15, 5.37, 27.63], [0.34, 3.5, 26.61], [-1.32, 6.99, 26.66], [-1.28, 2.41, 25.83], [-4.56, 4.34, 26.1], [-0.07, 0.68, 25.29], [-2.98, 4.99, 25.28]], "largest_force_eV_per_A": 0.058}, "notes_on_the_results": {"warnings": ["Alone, the slab of SiC has states deep in its gap, as a face that isn't fully reconstructed does. Its bare levels, the dipole and the work may therefore be far from a real surface's, and so may the line-up where the crystals hardly bond.", "The crystals have begun to react or mix, and the values include that. These atoms have lost at least half of their shortest bonds to their own crystal, and are bonded to the other: 1 O of InNbO₄ (from In to Si)."]}, "run_times": ["structure search with the learned potential PET-MAD and D3 (132 atoms): 376 s on 16 vCPUs (AMD EPYC).", "r²SCAN+rVV10 potentials and edges of a bulk crystal in our DFT code, 2 runs (2 to 12 atoms): 6 to 7 s each on 16 vCPUs (AMD EPYC, Intel Xeon).", "HSE06 band edges of a bulk crystal in our DFT code, 2 runs (2 to 12 atoms): 8 to 10 s each on 16 vCPUs (AMD EPYC, Intel Xeon).", "r²SCAN+rVV10 relaxation of a slab in our DFT code, 3 runs (60 to 132 atoms): 46 to 302 s each on 16 vCPUs (AMD EPYC, Intel Xeon).", "r²SCAN+rVV10 single point of a slab in our DFT code, 3 runs (60 to 132 atoms): 28 to 150 s each on 16 vCPUs (AMD EPYC, Intel Xeon)."]}